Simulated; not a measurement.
{"formula": "KCrHfS4", "space_group": "Pm", "property": "orbital make-up of the electronic states", "method": {"name": "r²SCAN, with Löwdin's projections of the states", "program": "our DFT code", "known_error": "In our tests on 61 crystals, our DFT code and VASP agreed within 0.05 eV on a centre and 1 point on a share nine times in ten, but another choice of orbitals often changes a share by 10 to 60% of itself, and typically moves a centre by 0.1 eV, or by 0.3 for an early metal's d and 0.7 for a metal's p."}, "notes": ["Our DFT code projects the states on free atoms' orbitals, made orthogonal by Löwdin's method, and our own script averages over energy, so counts and shares are approximate.", "A shell's centre is the mean energy of the middle 80% of its filled states, over all its element's atoms, and its marks are the means around their 10% and 90% points. Its count includes its share of the bonds, so a formally empty shell has one too.", "Energies are from the valence-band top, and states are counted down to −17 eV. A shell may have gaps between its marks, so its centre is a mean and needn't be a level. Weight in a distant band can pull a mark far out, and the centre too.", "The shares of the highest filled and the lowest empty state are means over any states that are degenerate with them. Those within 0.3 eV can differ, since a flatter band nearby can outweigh that state.", "The rest of the states lies in shells that aren't named, such as most elements' outer s, or in no orbital, as between the atoms. Most metals' empty p shells aren't projected on, so their neighbours' counts and shares take in part of that weight.", "These states are calculated without spin–orbit coupling, which would split Hf 5d.", "The remaining notes are on the crystal's structure and ground state.", "r²SCAN can choose the wrong magnetic order, or give one to a crystal that really has none."], "caution": "The crystal's structure or ground state is in some doubt; see the notes after the results.", "values": {"filled_shells": {"K 3p": {"electrons_per_atom": 6.0, "centre_eV": -13.7, "lower_mark_eV": -13.9, "upper_mark_eV": -13.3}, "Cr 3d": {"electrons_per_atom": 4.7, "centre_eV": -2.04, "lower_mark_eV": -4.8, "upper_mark_eV": -0.6}, "Hf 5d": {"electrons_per_atom": 2.6, "centre_eV": null, "lower_mark_eV": null, "upper_mark_eV": -1.8}, "S 3p": {"electrons_per_atom": 4.8, "centre_eV": -2.53, "lower_mark_eV": -4.2, "upper_mark_eV": -0.9}}, "shares_within_0.3_eV_of_the_valence_band_top_percent": {"S 3p": 81, "Cr 3d": 15, "Hf 5d": 1, "the rest": 2}, "shares_within_0.3_eV_of_the_conduction_band_bottom_percent": {"Cr 3d": 37, "Hf 5d": 35, "S 3p": 19, "the rest": 9}, "shares_of_the_highest_filled_state_percent": {"S 3p": 98, "the rest": 2}, "shares_of_the_lowest_empty_state_percent": {"Hf 5d": 62, "Cr 3d": 14, "S 3p": 13, "the rest": 11}}, "structure": {"cell": {"a": 6.121, "b": 3.641, "c": 7.86, "beta": 104.92}, "sites": [["K", "1a", 0, 0, 0], ["Cr", "1a", 0.1436, 0, 0.5064], ["Hf", "1b", 0.644, 0.5, 0.5029], ["S", "1a", 0.5324, 0, 0.6909], ["S", "1a", 0.7568, 0, 0.3166], ["S", "1b", 0.0514, 0.5, 0.6842], ["S", "1b", 0.2362, 0.5, 0.3271]], "relaxed_in": "r²SCAN", "starting_structure": "a guess, made by putting other elements into another crystal's structure, and relaxing or resizing it with learned potentials"}, "ground_state": {"method": "r²SCAN", "program": "our DFT code", "energy_above_hull_meV_per_atom": 0, "magnetic_order": "antiferromagnetic"}, "notes_on_the_results": {"notes": ["Part of Hf 5d lies far down, among the s bands, which pull its lower mark down to −12.1 eV, and can pull its centre too, which comes out at −4.04 eV, so neither is given as a value.", "The highest energy at which K 3p holds most of the states is −13.49 eV, with no empty range between that and the next filled states.", "The remaining notes are on the crystal's structure and ground state.", "Without a U, the gap in r²SCAN of a compound with moments on an open d shell can be several times too narrow."]}, "run_times": {"this_property": ["Our DFT code, r²SCAN single point with density of states (14 atoms, 84 k-points, 600-point k-mesh for the density of states, spin-polarised): 2.9 min on 16 vCPUs (Intel Xeon)."]}}